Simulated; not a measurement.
{"material": "Fm-3m TiN(100) on Fdd2 Sr₃As₄(010)", "family": "metals on semiconductors and insulators", "design": {"substrate": "Sr3As4", "film": "TiN", "fit": 1}, "method": "One abrupt interface between two stoichiometric slabs in vacuum, at 0 K, with the film strained to the substrate. Each crystal was relaxed beforehand in r²SCAN+rVV10 in VASP. The learned potential PET-MAD ranked its faces and endings, and with D3 chose the arrangement, and but for a ferromagnet set the film's thinning and inner displacements and each slab's far face, which DFT holds as they are. r²SCAN+rVV10 in our DFT code (PAW, 480 eV, dipole correction) relaxed up to 6 Å on each side of the interface, and the same atoms of each slab alone, for up to three pairs of endings. The values are those of the pair with the highest work of separation less what its two cuts cost in the potential. Band edges are those of the unstrained bulk crystals in HSE06, plus any spin–orbit shift from r²SCAN in VASP, lined up by the atoms' potentials in each slab's middle, and followed to the interface along any field there.", "check_against_measurements": {"summary": "The barriers were compared with published measurements on 249 pairs, whatever face was measured and with a pair's two barriers related by its measured gap, and were 0.45 eV off for electrons and 0.53 for holes (root mean square), with the largest misses on wide gaps. Their differences between two substrates under one metal beat predicting none, though for electrons only narrowly without the gaps of over 5 eV, but those between two metals on one substrate didn't: they were 0.44 eV off against 0.38, though 70% of those measured at 0.2 eV or more had the right sign. The works were compared with those of 62 pairs, mostly from liquid drops on ceramics or glass and then raised by 28% (the median by which the solid metals' calculated surface energies exceed their liquids' measured surface tensions), and were 0.76 J/m² too high on average, most of all on nitrides, SiC and diamond, and their differences were worse than predicting none (1.04 against 0.54 J/m²). The dipole is unchecked. Where two metals' barriers were calculated to differ by 0.65 eV or more, the measured difference was typically a third of that, so a ranking of metals is the calculation's, and may not hold in real contacts. The 25 electron barriers that were calculated at 0.6 eV or less, with 1.5 eV or more for holes, were 0.5 eV too low on average. About a fifth of the library was added after this comparison: most of its magnets, ordered alloys and semimetals, every crystal of over 24 atoms, and those with Pr, Nd or a noble gas. Eleven electron barriers with those metals, seven of them Cr's, were then 0.77 eV off, or 0.43 without Cr on BN, which was 2.2 eV too low. Three more were stopped unfinished.", "properties": {"electron barrier": {"bar": "missed, with an error in a change of substrate of 0.63 eV, against a bar of 0.40 and 1.31 for predicting no change", "least_change_taken_as_resolved": "0.65 eV"}, "hole barrier": {"bar": "missed, with an error in a change of substrate of 0.80 eV, against a bar of 0.40 and 1.71 for predicting no change", "least_change_taken_as_resolved": "0.8 eV"}}, "failed": {"a barrier's change between two metals on one substrate": "an error of 0.44 eV, against a bar of 0.40 and 0.38 for predicting no change", "work of separation": "an error in a change of 1.04 J/m², against a bar of 0.45 and 0.54 for predicting no change"}}, "known_limit": "Against measurements of liquid metals on crystals with a gap, this method's works of separation did worse than predicting no change. They are those of ideal, clean faces, and can be many times the measured ones, above all on diamond, SiC and nitrides. Our DFT code often warns that a k-mesh, which is shifted off Γ, lacks the crystal's symmetry. For 107 bulk crystals with that warning, the HSE06 gaps were within 0.1 eV of VASP's. Its effect on the slabs is untested.", "warnings": ["Nothing tests whether the two crystals would react, or whether this interface could be grown. Other faces, endings or oxygen contents can give very different values."], "caution": "Some of these results are doubtful; see the notes after them.", "substrate": {"formula": "Sr3As4", "space_group": "Fdd2", "lattice_lengths_A": [14.872, 17.891, 5.984], "face": "(010)", "cells_in_the_ending": 1, "outer_planes_before_relaxing": "SrAs, SrAs₂ at 1.5 Å, SrAs at 2.9 Å", "hse06_gap_eV": 1.13, "spin_orbit_coupling_included": true, "bare_ionisation_energy_eV": 3.79, "bare_electron_affinity_eV": 2.66}, "film": {"formula": "TiN", "space_group": "Fm-3m", "lattice_lengths_A": [4.233, 4.233, 4.233], "face": "(100)", "cells_in_the_ending": 1, "outer_planes_before_relaxing": "TiN, TiN at 2.1 Å", "bare_work_function_eV": 2.83}, "fit": "10 cells of TiN(100) on 2 of Sr₃As₄(010), with [011] along [001], in 89.0 Å² and 190 atoms; the film is strained by +0.0% and −0.6% in the plane and +0.3% along its normal", "values": {"electron_barrier_eV": 0.07, "hole_barrier_eV": 1.06, "work_of_separation_J_per_m2": 0.65, "shortest_distance_across_A": 2.75, "interface_dipole_eV": 0.1}, "standard_errors": {"electron_barrier_eV": 0.2, "hole_barrier_eV": 0.2}, "definitions": {"electron_barrier_eV": "The substrate's conduction edge less the Fermi level.", "hole_barrier_eV": "The Fermi level less the substrate's valence edge.", "work_of_separation_J_per_m2": "The energy to part the interface into two relaxed slabs, with the film still strained.", "shortest_distance_across_A": "The shortest distance between an atom of the substrate and one of the film.", "interface_dipole_eV": "How far joining raises the film's levels against the substrate's, from where a common vacuum level puts them.", "standard_errors": "Rough allowances for tied endings, a field in a slab or charge in r²SCAN's bands. They aren't statistical, and leave out the method's own error."}, "search": ["the learned potential PET-MAD, with D3's dispersion, relaxed 32 placings, and has a work of separation of 0.73 J/m² for this one", "Sr₃As₄ ends, before relaxing and in one cell of its face, in SrAs, SrAs₂ at 1.5 Å, SrAs at 2.9 Å", "TiN ends, before relaxing and in one cell of its face, in TiN, TiN at 2.1 Å"], "other_endings": [], "bonding": "shortest distance across 2.75 Å (N–Sr, the film's atom first); contacts within 1.17 times their covalent radii and 0.7 Å of both atoms' shortest: N–Sr 2.2 per nm² at 2.75–2.76 Å, Ti–As 2.2 per nm² at 2.81 Å, Ti–Sr 2.2 per nm² at 3.12–3.18 Å", "structure": {"cell_A": [[5.984, 0.0, 0.0], [0.0, 14.872, 0.0], [0.0, 0.0, 48.0]], "symbols": "Sr As As Sr As As Sr Sr As As Sr As As Sr Sr As As Sr As As Sr Sr As As Sr As As Sr Sr As As Sr As As Sr Sr As As Sr As As Sr Sr As As Sr As As Sr Sr As As Sr As As Sr Sr As As Sr As As Sr Sr As As Sr As As Sr Ti N Ti N Ti N Ti N Ti N Ti N Ti N Ti N Ti N Ti N Ti N Ti N Ti N Ti N Ti N Ti N Ti N Ti N Ti N Ti N Ti N Ti N Ti N Ti N Ti N Ti N Ti N Ti N Ti N Ti N Ti N Ti N Ti N Ti N Ti N Ti N Ti N Ti N Ti N Ti N Ti N Ti N Ti N Ti N Ti N Ti N Ti N Ti N Ti N Ti N Ti N Ti N Ti N Ti N Ti N Ti N Ti N Ti N Ti N Ti N", "substrate_atoms": 70, "positions_from_the_learned_potential_A": [[1.48, 3.94, 7.12], [4.45, 4.97, 7.02], [2.95, 1.29, 8.24], [0.0, 14.81, 8.58], [5.95, 6.24, 8.51], [1.41, 2.44, 9.85], [4.38, 3.7, 9.93], [2.82, 0.04, 11.44], [2.87, 6.13, 11.5], [4.5, 2.44, 12.87], [1.5, 3.72, 12.91], [4.5, 5.0, 12.96], [2.88, 1.28, 14.34], [2.84, 7.4, 14.4], [4.34, 3.69, 15.9], [1.39, 4.99, 15.96], [0.01, 1.28, 17.35], [3.0, 0.0, 17.39], [3.01, 6.16, 17.43], [4.38, 2.44, 18.81], [1.35, 3.75, 18.87], [5.83, 0.03, 20.38], [5.87, 6.16, 20.43], [1.51, 2.44, 21.82], [4.5, 3.72, 21.86], [1.51, 5.0, 21.9], [5.86, 1.29, 23.28], [5.8, 7.4, 23.29], [1.38, 3.74, 24.8], [4.44, 5.02, 24.88], [3.01, 1.18, 26.28], [0.02, 0.07, 26.25], [5.97, 6.11, 26.57], [1.48, 2.56, 27.62], [4.35, 3.65, 27.61], [4.48, 11.37, 7.12], [1.46, 12.41, 7.02], [5.94, 8.73, 8.24], [2.99, 7.37, 8.58], [2.96, 13.68, 8.51], [4.4, 9.88, 9.85], [1.38, 11.14, 9.93], [5.81, 7.48, 11.44], [5.86, 13.56, 11.5], [1.51, 9.88, 12.87], [4.5, 11.15, 12.91], [1.51, 12.43, 12.96], [5.87, 8.71, 14.34], [5.83, 14.84, 14.4], [1.35, 11.12, 15.9], [4.38, 12.43, 15.96], [3.01, 8.71, 17.35], [0.01, 7.44, 17.39], [0.01, 13.59, 17.43], [1.39, 9.88, 18.81], [4.34, 11.19, 18.87], [2.84, 7.47, 20.38], [2.88, 13.59, 20.43], [4.5, 9.88, 21.82], [1.5, 11.15, 21.86], [4.5, 12.43, 21.9], [2.85, 8.76, 23.28], [2.81, 14.83, 23.36], [4.33, 11.18, 24.87], [1.41, 12.46, 24.97], [0.01, 8.56, 26.15], [2.98, 7.42, 26.16], [2.93, 13.57, 26.68], [4.46, 9.69, 27.69], [1.36, 10.86, 27.63], [0.62, 10.35, 40.79], [5.11, 11.84, 40.98], [5.1, 11.84, 38.79], [0.62, 10.35, 38.81], [0.61, 10.36, 36.71], [5.1, 11.84, 36.68], [5.1, 11.84, 34.55], [0.61, 10.35, 34.59], [0.6, 10.34, 32.45], [5.1, 11.84, 32.46], [5.09, 11.86, 30.47], [0.66, 10.39, 30.26], [0.62, 7.38, 40.79], [5.11, 8.87, 40.98], [5.1, 8.87, 38.79], [0.62, 7.38, 38.81], [0.61, 7.38, 36.71], [5.1, 8.87, 36.68], [5.1, 8.86, 34.54], [0.61, 7.38, 34.58], [0.59, 7.39, 32.44], [5.1, 8.87, 32.41], [5.09, 8.89, 30.3], [0.62, 7.38, 30.26], [0.62, 4.41, 40.79], [5.11, 5.89, 40.98], [5.1, 5.89, 38.79], [0.62, 4.41, 38.81], [0.61, 4.41, 36.71], [5.1, 5.89, 36.68], [5.1, 5.9, 34.53], [0.61, 4.41, 34.59], [0.63, 4.4, 32.46], [5.1, 5.88, 32.43], [5.12, 5.9, 30.43], [0.6, 4.39, 30.29], [0.62, 1.43, 40.79], [5.11, 2.92, 40.98], [5.1, 2.92, 38.79], [0.62, 1.43, 38.81], [0.61, 1.43, 36.71], [5.1, 2.92, 36.68], [5.1, 2.92, 34.56], [0.62, 1.43, 34.61], [0.64, 1.43, 32.5], [5.1, 2.92, 32.49], [5.13, 2.88, 30.55], [0.59, 1.4, 30.4], [0.62, 13.33, 40.79], [5.11, 14.82, 40.98], [5.1, 14.82, 38.79], [0.62, 13.33, 38.81], [0.61, 13.33, 36.71], [5.1, 14.82, 36.68], [5.1, 14.82, 34.56], [0.61, 13.33, 34.6], [0.61, 13.33, 32.49], [5.1, 14.82, 32.48], [5.1, 14.81, 30.5], [0.61, 13.33, 30.27], [3.61, 10.35, 40.79], [2.11, 11.84, 40.98], [2.11, 11.84, 38.79], [3.61, 10.35, 38.81], [3.61, 10.36, 36.71], [2.11, 11.84, 36.68], [2.11, 11.84, 34.57], [3.61, 10.35, 34.6], [3.62, 10.34, 32.49], [2.11, 11.84, 32.5], [2.13, 11.88, 30.56], [3.57, 10.39, 30.36], [3.61, 7.38, 40.79], [2.11, 8.87, 40.98], [2.11, 8.87, 38.79], [3.61, 7.38, 38.81], [3.61, 7.38, 36.71], [2.11, 8.87, 36.68], [2.11, 8.86, 34.54], [3.61, 7.38, 34.58], [3.62, 7.39, 32.45], [2.11, 8.86, 32.45], [2.12, 8.85, 30.48], [3.6, 7.38, 30.27], [3.61, 4.41, 40.79], [2.11, 5.89, 40.98], [2.11, 5.89, 38.79], [3.61, 4.41, 38.81], [3.61, 4.41, 36.71], [2.11, 5.89, 36.68], [2.11, 5.89, 34.53], [3.61, 4.41, 34.58], [3.59, 4.4, 32.43], [2.11, 5.9, 32.43], [2.1, 5.9, 30.44], [3.63, 4.39, 30.2], [3.61, 1.43, 40.79], [2.11, 2.92, 40.98], [2.11, 2.92, 38.79], [3.61, 1.43, 38.81], [3.61, 1.43, 36.71], [2.11, 2.92, 36.68], [2.11, 2.93, 34.55], [3.61, 1.43, 34.6], [3.58, 1.44, 32.48], [2.11, 2.92, 32.43], [2.09, 2.89, 30.32], [3.63, 1.42, 30.3], [3.61, 13.33, 40.79], [2.11, 14.82, 40.98], [2.11, 14.82, 38.79], [3.61, 13.33, 38.81], [3.61, 13.33, 36.71], [2.11, 14.82, 36.68], [2.11, 14.82, 34.56], [3.61, 13.33, 34.61], [3.61, 13.33, 32.51], [2.11, 14.81, 32.46], [2.11, 14.81, 30.45], [3.61, 13.33, 30.32]], "relaxed_positions_A": [[1.48, 3.94, 7.12], [4.45, 4.97, 7.02], [2.95, 1.29, 8.24], [0.0, 14.81, 8.58], [5.95, 6.24, 8.51], [1.41, 2.44, 9.85], [4.38, 3.7, 9.93], [2.82, 0.04, 11.44], [2.87, 6.13, 11.5], [4.5, 2.44, 12.87], [1.5, 3.72, 12.91], [4.5, 5.0, 12.96], [2.88, 1.28, 14.34], [2.84, 7.4, 14.4], [4.34, 3.69, 15.9], [1.39, 4.99, 15.96], [0.01, 1.28, 17.35], [3.0, 0.0, 17.39], [3.01, 6.16, 17.43], [4.38, 2.44, 18.81], [1.35, 3.75, 18.87], [5.83, 0.03, 20.38], [5.87, 6.16, 20.43], [1.51, 2.44, 21.82], [4.5, 3.72, 21.86], [1.51, 5.0, 21.9], [5.86, 1.28, 23.27], [5.81, 7.39, 23.3], [1.36, 3.73, 24.79], [4.41, 5.0, 24.87], [2.96, 1.2, 26.27], [-0.01, 0.07, 26.26], [5.95, 6.13, 26.52], [1.44, 2.57, 27.65], [4.32, 3.67, 27.64], [4.48, 11.37, 7.12], [1.46, 12.41, 7.02], [5.94, 8.73, 8.24], [2.99, 7.37, 8.58], [2.96, 13.68, 8.51], [4.4, 9.88, 9.85], [1.38, 11.14, 9.93], [5.81, 7.48, 11.44], [5.86, 13.56, 11.5], [1.51, 9.88, 12.87], [4.5, 11.15, 12.91], [1.51, 12.43, 12.96], [5.87, 8.71, 14.34], [5.83, 14.84, 14.4], [1.35, 11.12, 15.9], [4.38, 12.43, 15.96], [3.01, 8.71, 17.35], [0.01, 7.44, 17.39], [0.01, 13.59, 17.43], [1.39, 9.88, 18.81], [4.34, 11.19, 18.87], [2.84, 7.47, 20.38], [2.88, 13.59, 20.43], [4.5, 9.88, 21.82], [1.5, 11.15, 21.86], [4.5, 12.43, 21.9], [2.86, 8.74, 23.27], [2.82, 14.82, 23.37], [4.32, 11.15, 24.86], [1.38, 12.44, 24.94], [-0.01, 8.59, 26.15], [2.98, 7.42, 26.19], [2.91, 13.57, 26.6], [4.44, 9.71, 27.74], [1.34, 10.88, 27.66], [0.63, 10.35, 40.8], [5.12, 11.84, 40.98], [5.12, 11.84, 38.79], [0.63, 10.35, 38.81], [0.63, 10.35, 36.71], [5.12, 11.84, 36.68], [5.12, 11.83, 34.56], [0.63, 10.35, 34.6], [0.61, 10.34, 32.48], [5.12, 11.84, 32.47], [5.1, 11.85, 30.48], [0.67, 10.38, 30.28], [0.63, 7.38, 40.8], [5.12, 8.86, 40.98], [5.12, 8.86, 38.79], [0.63, 7.38, 38.81], [0.63, 7.38, 36.71], [5.12, 8.86, 36.68], [5.12, 8.86, 34.55], [0.63, 7.37, 34.6], [0.61, 7.39, 32.48], [5.12, 8.86, 32.43], [5.11, 8.88, 30.34], [0.64, 7.38, 30.29], [0.63, 4.4, 40.8], [5.12, 5.89, 40.98], [5.12, 5.89, 38.79], [0.63, 4.4, 38.81], [0.63, 4.4, 36.71], [5.12, 5.89, 36.68], [5.12, 5.9, 34.54], [0.63, 4.41, 34.6], [0.65, 4.39, 32.49], [5.12, 5.88, 32.44], [5.13, 5.92, 30.45], [0.61, 4.4, 30.32], [0.63, 1.43, 40.8], [5.12, 2.92, 40.98], [5.12, 2.91, 38.79], [0.63, 1.43, 38.81], [0.63, 1.43, 36.71], [5.12, 2.92, 36.68], [5.12, 2.92, 34.56], [0.63, 1.43, 34.62], [0.66, 1.44, 32.52], [5.12, 2.91, 32.49], [5.15, 2.88, 30.55], [0.61, 1.4, 30.42], [0.63, 13.32, 40.8], [5.12, 14.81, 40.98], [5.12, 14.81, 38.79], [0.63, 13.32, 38.81], [0.63, 13.33, 36.71], [5.12, 14.81, 36.68], [5.12, 14.8, 34.57], [0.63, 13.33, 34.62], [0.62, 13.33, 32.52], [5.12, 14.82, 32.48], [5.11, 14.81, 30.51], [0.63, 13.33, 30.29], [3.62, 10.35, 40.8], [2.13, 11.84, 40.98], [2.12, 11.84, 38.79], [3.62, 10.35, 38.81], [3.62, 10.35, 36.71], [2.13, 11.84, 36.68], [2.12, 11.85, 34.57], [3.62, 10.35, 34.61], [3.64, 10.34, 32.51], [2.12, 11.83, 32.5], [2.15, 11.89, 30.56], [3.59, 10.39, 30.38], [3.62, 7.38, 40.8], [2.13, 8.86, 40.98], [2.12, 8.86, 38.79], [3.62, 7.38, 38.81], [3.62, 7.38, 36.71], [2.13, 8.86, 36.68], [2.12, 8.85, 34.55], [3.62, 7.38, 34.6], [3.64, 7.39, 32.48], [2.12, 8.86, 32.45], [2.14, 8.84, 30.48], [3.61, 7.37, 30.31], [3.62, 4.4, 40.8], [2.13, 5.89, 40.98], [2.12, 5.89, 38.79], [3.62, 4.4, 38.81], [3.62, 4.4, 36.71], [2.13, 5.89, 36.68], [2.12, 5.88, 34.54], [3.62, 4.41, 34.59], [3.61, 4.39, 32.46], [2.13, 5.9, 32.43], [2.11, 5.88, 30.46], [3.64, 4.39, 30.22], [3.62, 1.43, 40.8], [2.13, 2.92, 40.98], [2.12, 2.91, 38.79], [3.62, 1.43, 38.81], [3.62, 1.43, 36.71], [2.13, 2.92, 36.68], [2.13, 2.92, 34.56], [3.62, 1.43, 34.61], [3.6, 1.44, 32.5], [2.13, 2.92, 32.45], [2.1, 2.88, 30.36], [3.64, 1.42, 30.32], [3.62, 13.32, 40.8], [2.13, 14.81, 40.98], [2.12, 14.81, 38.79], [3.62, 13.32, 38.81], [3.62, 13.33, 36.71], [2.13, 14.81, 36.68], [2.13, 14.82, 34.56], [3.62, 13.33, 34.62], [3.63, 13.33, 32.53], [2.13, 14.81, 32.47], [2.13, 14.81, 30.48], [3.63, 13.33, 30.35]], "largest_force_eV_per_A": 0.025}, "notes_on_the_results": {"warnings": ["The Fermi level has reached r²SCAN's own conduction band, whose carriers hold it back, so the barriers are less sure. The edges are read just behind the relaxed atoms."]}, "run_times": ["structure search with the learned potential PET-MAD and D3 (190 atoms): 158 s on 16 vCPUs (AMD EPYC).", "r²SCAN+rVV10 potentials and edges of a bulk crystal in our DFT code (14 atoms): 22 s on 16 vCPUs (AMD EPYC).", "HSE06 band edges of a bulk crystal in our DFT code (14 atoms): 25 s on 16 vCPUs (AMD EPYC).", "r²SCAN+rVV10 relaxation of a slab in our DFT code, 3 runs (70 to 190 atoms): 124 to 806 s each on 16 vCPUs (AMD EPYC, Intel Xeon).", "r²SCAN+rVV10 single point of a slab in our DFT code, 3 runs (70 to 190 atoms): 76 to 487 s each on 16 vCPUs (AMD EPYC)."]}